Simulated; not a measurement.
{"series": "Thermal ALD on Ru(10-11) from Ru(Me-amd)2(CO)2", "what_changes": "the co-reactant", "about": "These values are gathered from the members' own records, and the series may have further members that aren't given here. A pair of members is compared in the methods that have both. The methods disagree on it if two put it in opposite orders, each by more than any stated margin, and it's otherwise too close to tell if one is within that margin. Signs are counted likewise. A percentage is null where the mean size is within the margin. Agreement between methods doesn't show that they're right.", "quantities": [{"quantity": "the lowest temperature at which the film grows, limited or not, in K", "methods_and_checks": ["Our own mean-field simulations of thermal ALD on one face of the film, every 25 °C from 50 to 650 °C, with rate constants from plane-wave DFT: rev-vdW-DF2's structures and vibrations, and each functional's single points. Doses are 10 Pa of the precursor for 2 s and 100 Pa of each co-reactant for 10 s. optB88-vdW is close kin to rev-vdW-DF2, and RPBE has no dispersion, which can give a molecule a false barrier to landing. The model has only the film's own surface and buries free carbon only where a quantity says so, so it can miss the decomposition that ends a real window. It assumes that by-products never return, so that an uphill cycle can run, that a dose of Si or B limits itself, and that just one layer of a compound film can react in a cycle, and mixes freely. It also assumes that H and a co-reactant's own species don't crowd the precursor's, though in DFT's layers they do. Many windows rest on that, so a note gives rev-vdW-DF2's value with shared crowding where it differs. Each cycle has its own list of steps, whose choice can change a carbon-bearing precursor's growth hundreds of times, and decide whether there is any. A full layer can jam, since a step's products need their whole size in it, which can give a false lack of growth. Growth can be very sensitive to those sizes: making one residue 7% smaller cut one cycle's a hundredfold, and giving fragments that differ only in H their own sizes, in place of one, moved some onsets by over 200 K, in several functionals alike. Growth counts as the film's where it's near its composition, the precursor doesn't go on depositing with its residues, and no one foreign solid stays favoured, with over one atom a nm² of its foreign elements on the face, through all the doses (in unlimited growth, the precursor's) of the last cycle, or of most of the last ones where they swing. One usually is after some dose, so a real film may be impure. Growth doesn't count as self-limited where a longer dose of the precursor, or of a co-reactant with Al or Zn, was found to raise the deposit steeply, to several layers. All four functionals put every checked deposition from a halide, a carbonyl or RuO4 too far uphill, by about half of its enthalpy's mean size, so a lack of growth, or etching, may be false even where they agree. This model missed our pass mark against published processes (70% of each outcome right, and temperatures within 50 K, better than guessing their median and 75% in order). So did an earlier version, whose cases guided its changes. It ran at its own doses, on flat faces, and is fitted to no case, but wasn't built blind to any. Growth counted, self-limited or not, at any temperature that the paper tried, unless one foreign solid stayed favoured. The figures are rev-vdW-DF2's. Its new cases are too few for a pass. Of 6 processes that grew the metal, it grew it in 3, but all of those are just old cases with one more dose. In 6 that grew an oxide or a nitride, it grew no metal, but nothing else either. For 7 precursors, its temperatures of decomposition were a mean 219 K from the published ones (42% of the absolute temperature; +162 K with its sign), or 120 K (23%; +40 K) if their carbon can become graphite, against 85 K for guessing their median. Many of the published ones are only upper bounds, and one is disputed. On the old cases, which are no test of the changes, it grew the metal in 19 of the 24 that did (RPBE in 4, and rev-vdW-DF2 in 2 if every adsorbate crowds every other), and wrongly in 3 of the 11 that didn't. It was off by 78 K (16%; +58 K) in 18 lowest reported temperatures of growth, against 47 K for guessing, and by 267 K (50%; +255 K) in 8 of decomposition, or 126 K (24%; +37 K) with graphite, against 86 K. Temperatures outside 50 to 650 °C count as those ends, and without graphite 9 of the 15 precursors didn't decompose below 650 °C. Most of the processes that grew the metal burn the ligands of Ru, Rh or Ir, and none confirms the model's growth from a chloride, or of a silicide or an aluminide. The model also missed our pass mark on published processes for Co, Cu, Ni, Pt, W and four nitrides, with no silicide or aluminide among them. They were listed beforehand, but the model was then changed after runs on closely related cycles, and a few weren't calculated. In rev-vdW-DF2 it grew the metal in 13 of 15 that did (7 if every adsorbate crowds every other, and 4 in RPBE), though two of those were only a Cu precursor's own decomposition. The count stayed at 13 until more of nitrogen's steps were added, which made it 14, but that came after these results had been seen, so the gain is no test. It grew the metal in just 2 of 12 more that had been set aside as poorer tests. It grew a conducting nitride in 2 of 10 that did, and only from 450 °C. Of 28 that gave an oxide, another nitride or nothing, it wrongly grew the conductor in 11 (4 with that crowding), and nothing in 14. With O₂ or O₃ as the only co-reactant, all 12 processes of Co, Cu, Ni and W really gave oxides, but it gave the metal in 7. It was off by a mean 122 K (23% of the absolute temperature; +89 K with its sign) in 11 lowest reported temperatures of growth, most of all on the nitrides, against 79 K for guessing their median. In 11 temperatures of decomposition, many only bounds and none on Cu or Ni, it was off by 264 K (51%; +264 K), or 135 K (26%; +84 K) with graphite, against 66 K. Those figures count as 650 °C the 2 that didn't grow below that, and the 7 that didn't decompose (1 with graphite)."], "members": [{"member": "Al(CH3)3", "note": "None up to 923 K in rev-vdW-DF2, r²SCAN+rVV10, optB88-vdW and RPBE. As the precursor lands, a ligand already lets go of much of its hold on the metal, so its binding includes that, and its first barriers aren't those of the whole molecule. Whether a search finds such a form is partly chance, and can make similar precursors' binding differ by over 2 eV. The precursor's carbon has no sink in the model's main runs, so any that stays shuts the face, and limits the growth by assumption. A lack of deposition by the precursor alone, or a window's upper end, is therefore no sign that it's stable. In the other limit, if its carbon can also become graphite with no barrier, which may be too easy, the precursor alone first goes on depositing at 125 °C in rev-vdW-DF2. Only bare C atoms and chains become graphite, so any other fragments can jam the face, and delay that by over 100 K."}, {"member": "B2H6", "note": "None up to 923 K in rev-vdW-DF2, r²SCAN+rVV10, optB88-vdW and RPBE. As the precursor lands, a ligand already lets go of much of its hold on the metal, so its binding includes that, and its first barriers aren't those of the whole molecule. Whether a search finds such a form is partly chance, and can make similar precursors' binding differ by over 2 eV. The precursor's carbon has no sink in the model's main runs, so any that stays shuts the face, and limits the growth by assumption. A lack of deposition by the precursor alone, or a window's upper end, is therefore no sign that it's stable. In the other limit, if its carbon can also become graphite with no barrier, which may be too easy, the precursor alone first goes on depositing at 125 °C in rev-vdW-DF2. Only bare C atoms and chains become graphite, so any other fragments can jam the face, and delay that by over 100 K."}, {"member": "CH3OH", "note": "None up to 923 K in rev-vdW-DF2, r²SCAN+rVV10, optB88-vdW and RPBE. As the precursor lands, a ligand already lets go of much of its hold on the metal, so its binding includes that, and its first barriers aren't those of the whole molecule. Whether a search finds such a form is partly chance, and can make similar precursors' binding differ by over 2 eV. The precursor's carbon has no sink in the model's main runs, so any that stays shuts the face, and limits the growth by assumption. A lack of deposition by the precursor alone, or a window's upper end, is therefore no sign that it's stable. In the other limit, if its carbon can also become graphite with no barrier, which may be too easy, the precursor alone first goes on depositing at 125 °C in rev-vdW-DF2. Only bare C atoms and chains become graphite, so any other fragments can jam the face, and delay that by over 100 K."}, {"member": "H2", "note": "None up to 923 K in rev-vdW-DF2, r²SCAN+rVV10, optB88-vdW and RPBE. The cycles already deposit from 423 K in rev-vdW-DF2 (solid C), 448 K in r²SCAN+rVV10 (solid C) and 448 K in optB88-vdW (solid C), and only the favouring of that solid keeps this from counting. How much of it would form wasn't calculated. As the precursor lands, a ligand already lets go of much of its hold on the metal, so its binding includes that, and its first barriers aren't those of the whole molecule. Whether a search finds such a form is partly chance, and can make similar precursors' binding differ by over 2 eV. The precursor's carbon has no sink in the model's main runs, so any that stays shuts the face, and limits the growth by assumption. A lack of deposition by the precursor alone, or a window's upper end, is therefore no sign that it's stable. In the other limit, if its carbon can also become graphite with no barrier, which may be too easy, the precursor alone first goes on depositing at 125 °C in rev-vdW-DF2. Only bare C atoms and chains become graphite, so any other fragments can jam the face, and delay that by over 100 K."}, {"member": "H2O", "note": "With shared crowding, none. The cycles already deposit from 448 K in rev-vdW-DF2 (solid C), 448 K in r²SCAN+rVV10 (solid C) and 398 K in optB88-vdW (solid C), and only the favouring of that solid keeps this from counting. How much of it would form wasn't calculated. At 325 °C rev-vdW-DF2 favours solid C after Ru(Me-amd)2(CO)2, by 0.78 eV an atom; and RuO2 after H2O, by 0.11 eV an atom. The model keeps such atoms on top, for another dose to remove, so a real film may be less pure, or that solid. As the precursor lands, a ligand already lets go of much of its hold on the metal, so its binding includes that, and its first barriers aren't those of the whole molecule. Whether a search finds such a form is partly chance, and can make similar precursors' binding differ by over 2 eV. The precursor's carbon has no sink in the model's main runs, so any that stays shuts the face, and limits the growth by assumption. A lack of deposition by the precursor alone, or a window's upper end, is therefore no sign that it's stable. In the other limit, if its carbon can also become graphite with no barrier, which may be too easy, the precursor alone first goes on depositing at 125 °C in rev-vdW-DF2. Only bare C atoms and chains become graphite, so any other fragments can jam the face, and delay that by over 100 K.", "rev-vdW-DF2": 498.0, "r²SCAN+rVV10": 523.0, "optB88-vdW": 473.0, "RPBE": 773.0}, {"member": "HCOOH", "note": "With shared crowding, none. The cycles already deposit from 498 K in rev-vdW-DF2 (solid C), 523 K in r²SCAN+rVV10 (solid C) and 498 K in optB88-vdW (solid C), and only the favouring of that solid keeps this from counting. How much of it would form wasn't calculated. At 375 °C rev-vdW-DF2 favours solid C after Ru(Me-amd)2(CO)2, by 0.79 eV an atom. The model keeps such atoms on top, for another dose to remove, so a real film may be less pure, or that solid. As the precursor lands, a ligand already lets go of much of its hold on the metal, so its binding includes that, and its first barriers aren't those of the whole molecule. Whether a search finds such a form is partly chance, and can make similar precursors' binding differ by over 2 eV. The precursor's carbon has no sink in the model's main runs, so any that stays shuts the face, and limits the growth by assumption. A lack of deposition by the precursor alone, or a window's upper end, is therefore no sign that it's stable. In the other limit, if its carbon can also become graphite with no barrier, which may be too easy, the precursor alone first goes on depositing at 125 °C in rev-vdW-DF2. Only bare C atoms and chains become graphite, so any other fragments can jam the face, and delay that by over 100 K.", "rev-vdW-DF2": 598.0, "r²SCAN+rVV10": 648.0, "optB88-vdW": 573.0, "RPBE": 773.0}, {"member": "N2H4", "note": "None up to 923 K in RPBE. With shared crowding, 623 K. The cycles already deposit from 548 K in rev-vdW-DF2 (solid C), 548 K in r²SCAN+rVV10 (solid C) and 548 K in optB88-vdW (solid C), and only the favouring of that solid keeps this from counting. How much of it would form wasn't calculated. At 350 °C rev-vdW-DF2 favours solid C after Ru(Me-amd)2(CO)2, by 0.79 eV an atom. The model keeps such atoms on top, for another dose to remove, so a real film may be less pure, or that solid. As the precursor lands, a ligand already lets go of much of its hold on the metal, so its binding includes that, and its first barriers aren't those of the whole molecule. Whether a search finds such a form is partly chance, and can make similar precursors' binding differ by over 2 eV. The precursor's carbon has no sink in the model's main runs, so any that stays shuts the face, and limits the growth by assumption. A lack of deposition by the precursor alone, or a window's upper end, is therefore no sign that it's stable. In the other limit, if its carbon can also become graphite with no barrier, which may be too easy, the precursor alone first goes on depositing at 125 °C in rev-vdW-DF2. Only bare C atoms and chains become graphite, so any other fragments can jam the face, and delay that by over 100 K.", "rev-vdW-DF2": 573.0, "r²SCAN+rVV10": 598.0, "optB88-vdW": 573.0}, {"member": "NH3", "note": "None up to 923 K in RPBE. With shared crowding, 823 K. The cycles already deposit from 548 K in rev-vdW-DF2 (solid C), 573 K in r²SCAN+rVV10 (solid C) and 573 K in optB88-vdW (solid C), and only the favouring of that solid keeps this from counting. How much of it would form wasn't calculated. At 375 °C rev-vdW-DF2 favours solid C after Ru(Me-amd)2(CO)2, by 0.79 eV an atom. The model keeps such atoms on top, for another dose to remove, so a real film may be less pure, or that solid. As the precursor lands, a ligand already lets go of much of its hold on the metal, so its binding includes that, and its first barriers aren't those of the whole molecule. Whether a search finds such a form is partly chance, and can make similar precursors' binding differ by over 2 eV. The precursor's carbon has no sink in the model's main runs, so any that stays shuts the face, and limits the growth by assumption. A lack of deposition by the precursor alone, or a window's upper end, is therefore no sign that it's stable. In the other limit, if its carbon can also become graphite with no barrier, which may be too easy, the precursor alone first goes on depositing at 125 °C in rev-vdW-DF2. Only bare C atoms and chains become graphite, so any other fragments can jam the face, and delay that by over 100 K.", "rev-vdW-DF2": 623.0, "r²SCAN+rVV10": 648.0, "optB88-vdW": 648.0}, {"member": "O2", "note": "None up to 923 K in RPBE. With shared crowding, none. At 325 °C rev-vdW-DF2 favours solid C after Ru(Me-amd)2(CO)2, by 0.78 eV an atom; and RuO2 after O2, by 0.66 eV an atom. The model keeps such atoms on top, for another dose to remove, so a real film may be less pure, or that solid. As the precursor lands, a ligand already lets go of much of its hold on the metal, so its binding includes that, and its first barriers aren't those of the whole molecule. Whether a search finds such a form is partly chance, and can make similar precursors' binding differ by over 2 eV. The precursor's carbon has no sink in the model's main runs, so any that stays shuts the face, and limits the growth by assumption. A lack of deposition by the precursor alone, or a window's upper end, is therefore no sign that it's stable. In the other limit, if its carbon can also become graphite with no barrier, which may be too easy, the precursor alone first goes on depositing at 125 °C in rev-vdW-DF2. Only bare C atoms and chains become graphite, so any other fragments can jam the face, and delay that by over 100 K. RuO3 leaves as fast as its vapour pressure in the model allows at 625 to 650 °C in r²SCAN+rVV10. That rate is an upper bound, and the pressure can be several powers of ten off, so any etching, onset or end of growth there is unsure. Up to 400 °C the film is etched as RuO4 in only some functionals (350 to 400 °C in RPBE), so that may be their error. Near or below the simulated amounts of O*, DFT's layers rebuild the face or react, so their saturation is unsure, and a real face may go on reacting.", "rev-vdW-DF2": 498.0, "r²SCAN+rVV10": 548.0, "optB88-vdW": 498.0}, {"member": "O2 and then H2", "note": "None up to 923 K in RPBE. With shared crowding, 523 K. The cycles already deposit from 373 K in rev-vdW-DF2 (solid C) and 398 K in r²SCAN+rVV10 (solid C), and only the favouring of that solid keeps this from counting. How much of it would form wasn't calculated. At 275 °C rev-vdW-DF2 favours solid C after Ru(Me-amd)2(CO)2, by 0.75 eV an atom; and RuO2 after O2, by 0.70 eV an atom. The model keeps such atoms on top, for another dose to remove, so a real film may be less pure, or that solid. As the precursor lands, a ligand already lets go of much of its hold on the metal, so its binding includes that, and its first barriers aren't those of the whole molecule. Whether a search finds such a form is partly chance, and can make similar precursors' binding differ by over 2 eV. The precursor's carbon has no sink in the model's main runs, so any that stays shuts the face, and limits the growth by assumption. A lack of deposition by the precursor alone, or a window's upper end, is therefore no sign that it's stable. In the other limit, if its carbon can also become graphite with no barrier, which may be too easy, the precursor alone first goes on depositing at 125 °C in rev-vdW-DF2. Only bare C atoms and chains become graphite, so any other fragments can jam the face, and delay that by over 100 K. RuO3 leaves as fast as its vapour pressure in the model allows at 625 to 650 °C in r²SCAN+rVV10. That rate is an upper bound, and the pressure can be several powers of ten off, so any etching, onset or end of growth there is unsure. Up to 400 °C the film is etched as RuO4 in only some functionals (350 to 400 °C in RPBE), so that may be their error. Near or below the simulated amounts of O*, DFT's layers rebuild the face or react, so their saturation is unsure, and a real face may go on reacting.", "rev-vdW-DF2": 423.0, "r²SCAN+rVV10": 423.0, "optB88-vdW": 373.0}, {"member": "O3", "note": "None up to 923 K in RPBE. With shared crowding, none. At 325 °C rev-vdW-DF2 favours solid C after Ru(Me-amd)2(CO)2, by 0.78 eV an atom; and RuO2 after O3, by 0.69 eV an atom. The model keeps such atoms on top, for another dose to remove, so a real film may be less pure, or that solid. As the precursor lands, a ligand already lets go of much of its hold on the metal, so its binding includes that, and its first barriers aren't those of the whole molecule. Whether a search finds such a form is partly chance, and can make similar precursors' binding differ by over 2 eV. The precursor's carbon has no sink in the model's main runs, so any that stays shuts the face, and limits the growth by assumption. A lack of deposition by the precursor alone, or a window's upper end, is therefore no sign that it's stable. In the other limit, if its carbon can also become graphite with no barrier, which may be too easy, the precursor alone first goes on depositing at 125 °C in rev-vdW-DF2. Only bare C atoms and chains become graphite, so any other fragments can jam the face, and delay that by over 100 K. RuO3 leaves as fast as its vapour pressure in the model allows at 650 °C in r²SCAN+rVV10. That rate is an upper bound, and the pressure can be several powers of ten off, so any etching, onset or end of growth there is unsure. Up to 400 °C the film is etched as RuO4 in only some functionals (375 to 400 °C in RPBE), so that may be their error. Near or below the simulated amounts of O*, DFT's layers rebuild the face or react, so their saturation is unsure, and a real face may go on reacting.", "rev-vdW-DF2": 498.0, "r²SCAN+rVV10": 548.0, "optB88-vdW": 498.0}, {"member": "O3 and then H2", "note": "None up to 923 K in RPBE. With shared crowding, 523 K. The cycles already deposit from 373 K in rev-vdW-DF2 (solid C) and 398 K in r²SCAN+rVV10 (solid C), and only the favouring of that solid keeps this from counting. How much of it would form wasn't calculated. At 275 °C rev-vdW-DF2 favours solid C after Ru(Me-amd)2(CO)2, by 0.75 eV an atom; and RuO2 after O3, by 0.73 eV an atom. The model keeps such atoms on top, for another dose to remove, so a real film may be less pure, or that solid. As the precursor lands, a ligand already lets go of much of its hold on the metal, so its binding includes that, and its first barriers aren't those of the whole molecule. Whether a search finds such a form is partly chance, and can make similar precursors' binding differ by over 2 eV. The precursor's carbon has no sink in the model's main runs, so any that stays shuts the face, and limits the growth by assumption. A lack of deposition by the precursor alone, or a window's upper end, is therefore no sign that it's stable. In the other limit, if its carbon can also become graphite with no barrier, which may be too easy, the precursor alone first goes on depositing at 125 °C in rev-vdW-DF2. Only bare C atoms and chains become graphite, so any other fragments can jam the face, and delay that by over 100 K. RuO3 leaves as fast as its vapour pressure in the model allows at 650 °C in r²SCAN+rVV10. That rate is an upper bound, and the pressure can be several powers of ten off, so any etching, onset or end of growth there is unsure. Up to 400 °C the film is etched as RuO4 in only some functionals (375 to 400 °C in RPBE), so that may be their error. Near or below the simulated amounts of O*, DFT's layers rebuild the face or react, so their saturation is unsure, and a real face may go on reacting.", "rev-vdW-DF2": 398.0, "r²SCAN+rVV10": 423.0, "optB88-vdW": 373.0}, {"member": "Si2H6", "note": "None up to 923 K in rev-vdW-DF2, r²SCAN+rVV10, optB88-vdW and RPBE. As the precursor lands, a ligand already lets go of much of its hold on the metal, so its binding includes that, and its first barriers aren't those of the whole molecule. Whether a search finds such a form is partly chance, and can make similar precursors' binding differ by over 2 eV. The precursor's carbon has no sink in the model's main runs, so any that stays shuts the face, and limits the growth by assumption. A lack of deposition by the precursor alone, or a window's upper end, is therefore no sign that it's stable. In the other limit, if its carbon can also become graphite with no barrier, which may be too easy, the precursor alone first goes on depositing at 125 °C in rev-vdW-DF2. Only bare C atoms and chains become graphite, so any other fragments can jam the face, and delay that by over 100 K."}, {"member": "SiH4", "note": "None up to 923 K in rev-vdW-DF2, r²SCAN+rVV10, optB88-vdW and RPBE. As the precursor lands, a ligand already lets go of much of its hold on the metal, so its binding includes that, and its first barriers aren't those of the whole molecule. Whether a search finds such a form is partly chance, and can make similar precursors' binding differ by over 2 eV. The precursor's carbon has no sink in the model's main runs, so any that stays shuts the face, and limits the growth by assumption. A lack of deposition by the precursor alone, or a window's upper end, is therefore no sign that it's stable. In the other limit, if its carbon can also become graphite with no barrier, which may be too easy, the precursor alone first goes on depositing at 125 °C in rev-vdW-DF2. Only bare C atoms and chains become graphite, so any other fragments can jam the face, and delay that by over 100 K."}], "agreement": {"margin": 25.0, "all methods but RPBE": {"on_each_member's_sign": {"agree": 8, "disagree": 0}, "on_each_pair's_order": {"agree": 22, "disagree": 0, "too_close_to_tell": 6}}, "all methods": {"on_each_member's_sign": {"agree": 8, "disagree": 0}, "on_each_pair's_order": {"agree": 21, "disagree": 0, "too_close_to_tell": 7}}, "r²SCAN+rVV10 against rev-vdW-DF2": {"on_each_member's_sign": {"agree": 8, "disagree": 0}, "on_each_pair's_order": {"agree": 22, "disagree": 0, "too_close_to_tell": 6}, "mean_difference": 31.2, "mean_absolute_difference_as_percent_of_the_mean_size": 6.1, "mean_absolute_difference_in_changes_between_members_as_percent_of_their_mean_size": 20.6}, "optB88-vdW against rev-vdW-DF2": {"on_each_member's_sign": {"agree": 8, "disagree": 0}, "on_each_pair's_order": {"agree": 22, "disagree": 0, "too_close_to_tell": 6}, "mean_difference": -12.5, "mean_absolute_difference_as_percent_of_the_mean_size": 3.7, "mean_absolute_difference_in_changes_between_members_as_percent_of_their_mean_size": 28.0}, "RPBE against rev-vdW-DF2": {"on_each_member's_sign": {"agree": 2, "disagree": 0}, "on_each_pair's_order": {"agree": 0, "disagree": 0, "too_close_to_tell": 1}, "mean_difference": 225.0, "mean_absolute_difference_as_percent_of_the_mean_size": 41.1, "mean_absolute_difference_in_changes_between_members_as_percent_of_their_mean_size": 100.0}}}, {"quantity": "the width of the film's window of self-limited growth up to 400 °C, in K (25 for each temperature in it)", "methods_and_checks": ["Our own mean-field simulations of thermal ALD on one face of the film, every 25 °C from 50 to 650 °C, with rate constants from plane-wave DFT: rev-vdW-DF2's structures and vibrations, and each functional's single points. Doses are 10 Pa of the precursor for 2 s and 100 Pa of each co-reactant for 10 s. optB88-vdW is close kin to rev-vdW-DF2, and RPBE has no dispersion, which can give a molecule a false barrier to landing. The model has only the film's own surface and buries free carbon only where a quantity says so, so it can miss the decomposition that ends a real window. It assumes that by-products never return, so that an uphill cycle can run, that a dose of Si or B limits itself, and that just one layer of a compound film can react in a cycle, and mixes freely. It also assumes that H and a co-reactant's own species don't crowd the precursor's, though in DFT's layers they do. Many windows rest on that, so a note gives rev-vdW-DF2's value with shared crowding where it differs. Each cycle has its own list of steps, whose choice can change a carbon-bearing precursor's growth hundreds of times, and decide whether there is any. A full layer can jam, since a step's products need their whole size in it, which can give a false lack of growth. Growth can be very sensitive to those sizes: making one residue 7% smaller cut one cycle's a hundredfold, and giving fragments that differ only in H their own sizes, in place of one, moved some onsets by over 200 K, in several functionals alike. Growth counts as the film's where it's near its composition, the precursor doesn't go on depositing with its residues, and no one foreign solid stays favoured, with over one atom a nm² of its foreign elements on the face, through all the doses (in unlimited growth, the precursor's) of the last cycle, or of most of the last ones where they swing. One usually is after some dose, so a real film may be impure. Growth doesn't count as self-limited where a longer dose of the precursor, or of a co-reactant with Al or Zn, was found to raise the deposit steeply, to several layers. All four functionals put every checked deposition from a halide, a carbonyl or RuO4 too far uphill, by about half of its enthalpy's mean size, so a lack of growth, or etching, may be false even where they agree. This model missed our pass mark against published processes (70% of each outcome right, and temperatures within 50 K, better than guessing their median and 75% in order). So did an earlier version, whose cases guided its changes. It ran at its own doses, on flat faces, and is fitted to no case, but wasn't built blind to any. Growth counted, self-limited or not, at any temperature that the paper tried, unless one foreign solid stayed favoured. The figures are rev-vdW-DF2's. Its new cases are too few for a pass. Of 6 processes that grew the metal, it grew it in 3, but all of those are just old cases with one more dose. In 6 that grew an oxide or a nitride, it grew no metal, but nothing else either. For 7 precursors, its temperatures of decomposition were a mean 219 K from the published ones (42% of the absolute temperature; +162 K with its sign), or 120 K (23%; +40 K) if their carbon can become graphite, against 85 K for guessing their median. Many of the published ones are only upper bounds, and one is disputed. On the old cases, which are no test of the changes, it grew the metal in 19 of the 24 that did (RPBE in 4, and rev-vdW-DF2 in 2 if every adsorbate crowds every other), and wrongly in 3 of the 11 that didn't. It was off by 78 K (16%; +58 K) in 18 lowest reported temperatures of growth, against 47 K for guessing, and by 267 K (50%; +255 K) in 8 of decomposition, or 126 K (24%; +37 K) with graphite, against 86 K. Temperatures outside 50 to 650 °C count as those ends, and without graphite 9 of the 15 precursors didn't decompose below 650 °C. Most of the processes that grew the metal burn the ligands of Ru, Rh or Ir, and none confirms the model's growth from a chloride, or of a silicide or an aluminide. The model also missed our pass mark on published processes for Co, Cu, Ni, Pt, W and four nitrides, with no silicide or aluminide among them. They were listed beforehand, but the model was then changed after runs on closely related cycles, and a few weren't calculated. In rev-vdW-DF2 it grew the metal in 13 of 15 that did (7 if every adsorbate crowds every other, and 4 in RPBE), though two of those were only a Cu precursor's own decomposition. The count stayed at 13 until more of nitrogen's steps were added, which made it 14, but that came after these results had been seen, so the gain is no test. It grew the metal in just 2 of 12 more that had been set aside as poorer tests. It grew a conducting nitride in 2 of 10 that did, and only from 450 °C. Of 28 that gave an oxide, another nitride or nothing, it wrongly grew the conductor in 11 (4 with that crowding), and nothing in 14. With O₂ or O₃ as the only co-reactant, all 12 processes of Co, Cu, Ni and W really gave oxides, but it gave the metal in 7. It was off by a mean 122 K (23% of the absolute temperature; +89 K with its sign) in 11 lowest reported temperatures of growth, most of all on the nitrides, against 79 K for guessing their median. In 11 temperatures of decomposition, many only bounds and none on Cu or Ni, it was off by 264 K (51%; +264 K), or 135 K (26%; +84 K) with graphite, against 66 K. Those figures count as 650 °C the 2 that didn't grow below that, and the 7 that didn't decompose (1 with graphite)."], "members": [{"member": "Al(CH3)3", "note": "As the precursor lands, a ligand already lets go of much of its hold on the metal, so its binding includes that, and its first barriers aren't those of the whole molecule. Whether a search finds such a form is partly chance, and can make similar precursors' binding differ by over 2 eV. The precursor's carbon has no sink in the model's main runs, so any that stays shuts the face, and limits the growth by assumption. A lack of deposition by the precursor alone, or a window's upper end, is therefore no sign that it's stable. In the other limit, if its carbon can also become graphite with no barrier, which may be too easy, the precursor alone first goes on depositing at 125 °C in rev-vdW-DF2. Only bare C atoms and chains become graphite, so any other fragments can jam the face, and delay that by over 100 K.", "rev-vdW-DF2": 0.0, "r²SCAN+rVV10": 0.0, "optB88-vdW": 0.0, "RPBE": 0.0}, {"member": "B2H6", "note": "As the precursor lands, a ligand already lets go of much of its hold on the metal, so its binding includes that, and its first barriers aren't those of the whole molecule. Whether a search finds such a form is partly chance, and can make similar precursors' binding differ by over 2 eV. The precursor's carbon has no sink in the model's main runs, so any that stays shuts the face, and limits the growth by assumption. A lack of deposition by the precursor alone, or a window's upper end, is therefore no sign that it's stable. In the other limit, if its carbon can also become graphite with no barrier, which may be too easy, the precursor alone first goes on depositing at 125 °C in rev-vdW-DF2. Only bare C atoms and chains become graphite, so any other fragments can jam the face, and delay that by over 100 K.", "rev-vdW-DF2": 0.0, "r²SCAN+rVV10": 0.0, "optB88-vdW": 0.0, "RPBE": 0.0}, {"member": "CH3OH", "note": "As the precursor lands, a ligand already lets go of much of its hold on the metal, so its binding includes that, and its first barriers aren't those of the whole molecule. Whether a search finds such a form is partly chance, and can make similar precursors' binding differ by over 2 eV. The precursor's carbon has no sink in the model's main runs, so any that stays shuts the face, and limits the growth by assumption. A lack of deposition by the precursor alone, or a window's upper end, is therefore no sign that it's stable. In the other limit, if its carbon can also become graphite with no barrier, which may be too easy, the precursor alone first goes on depositing at 125 °C in rev-vdW-DF2. Only bare C atoms and chains become graphite, so any other fragments can jam the face, and delay that by over 100 K.", "rev-vdW-DF2": 0.0, "r²SCAN+rVV10": 0.0, "optB88-vdW": 0.0, "RPBE": 0.0}, {"member": "H2", "note": "As the precursor lands, a ligand already lets go of much of its hold on the metal, so its binding includes that, and its first barriers aren't those of the whole molecule. Whether a search finds such a form is partly chance, and can make similar precursors' binding differ by over 2 eV. The precursor's carbon has no sink in the model's main runs, so any that stays shuts the face, and limits the growth by assumption. A lack of deposition by the precursor alone, or a window's upper end, is therefore no sign that it's stable. In the other limit, if its carbon can also become graphite with no barrier, which may be too easy, the precursor alone first goes on depositing at 125 °C in rev-vdW-DF2. Only bare C atoms and chains become graphite, so any other fragments can jam the face, and delay that by over 100 K.", "rev-vdW-DF2": 0.0, "r²SCAN+rVV10": 0.0, "optB88-vdW": 0.0, "RPBE": 0.0}, {"member": "H2O", "note": "With shared crowding, 0 K. The precursor's own deposition leaves 0 K of rev-vdW-DF2's window if its carbon can also become graphite with no barrier. At 325 °C rev-vdW-DF2 favours solid C after Ru(Me-amd)2(CO)2, by 0.78 eV an atom; and RuO2 after H2O, by 0.11 eV an atom. The model keeps such atoms on top, for another dose to remove, so a real film may be less pure, or that solid. As the precursor lands, a ligand already lets go of much of its hold on the metal, so its binding includes that, and its first barriers aren't those of the whole molecule. Whether a search finds such a form is partly chance, and can make similar precursors' binding differ by over 2 eV. The precursor's carbon has no sink in the model's main runs, so any that stays shuts the face, and limits the growth by assumption. A lack of deposition by the precursor alone, or a window's upper end, is therefore no sign that it's stable. In the other limit, if its carbon can also become graphite with no barrier, which may be too easy, the precursor alone first goes on depositing at 125 °C in rev-vdW-DF2. Only bare C atoms and chains become graphite, so any other fragments can jam the face, and delay that by over 100 K.", "rev-vdW-DF2": 200.0, "r²SCAN+rVV10": 175.0, "optB88-vdW": 225.0, "RPBE": 0.0}, {"member": "HCOOH", "note": "With shared crowding, 0 K. The precursor's own deposition leaves 0 K of rev-vdW-DF2's window if its carbon can also become graphite with no barrier. At 375 °C rev-vdW-DF2 favours solid C after Ru(Me-amd)2(CO)2, by 0.79 eV an atom. The model keeps such atoms on top, for another dose to remove, so a real film may be less pure, or that solid. As the precursor lands, a ligand already lets go of much of its hold on the metal, so its binding includes that, and its first barriers aren't those of the whole molecule. Whether a search finds such a form is partly chance, and can make similar precursors' binding differ by over 2 eV. The precursor's carbon has no sink in the model's main runs, so any that stays shuts the face, and limits the growth by assumption. A lack of deposition by the precursor alone, or a window's upper end, is therefore no sign that it's stable. In the other limit, if its carbon can also become graphite with no barrier, which may be too easy, the precursor alone first goes on depositing at 125 °C in rev-vdW-DF2. Only bare C atoms and chains become graphite, so any other fragments can jam the face, and delay that by over 100 K.", "rev-vdW-DF2": 100.0, "r²SCAN+rVV10": 50.0, "optB88-vdW": 125.0, "RPBE": 0.0}, {"member": "N2H4", "note": "With shared crowding, 75 K. The precursor's own deposition leaves 0 K of rev-vdW-DF2's window if its carbon can also become graphite with no barrier. At 350 °C rev-vdW-DF2 favours solid C after Ru(Me-amd)2(CO)2, by 0.79 eV an atom. The model keeps such atoms on top, for another dose to remove, so a real film may be less pure, or that solid. As the precursor lands, a ligand already lets go of much of its hold on the metal, so its binding includes that, and its first barriers aren't those of the whole molecule. Whether a search finds such a form is partly chance, and can make similar precursors' binding differ by over 2 eV. The precursor's carbon has no sink in the model's main runs, so any that stays shuts the face, and limits the growth by assumption. A lack of deposition by the precursor alone, or a window's upper end, is therefore no sign that it's stable. In the other limit, if its carbon can also become graphite with no barrier, which may be too easy, the precursor alone first goes on depositing at 125 °C in rev-vdW-DF2. Only bare C atoms and chains become graphite, so any other fragments can jam the face, and delay that by over 100 K.", "rev-vdW-DF2": 125.0, "r²SCAN+rVV10": 100.0, "optB88-vdW": 125.0, "RPBE": 0.0}, {"member": "NH3", "note": "With shared crowding, 0 K. The precursor's own deposition leaves 0 K of rev-vdW-DF2's window if its carbon can also become graphite with no barrier. At 375 °C rev-vdW-DF2 favours solid C after Ru(Me-amd)2(CO)2, by 0.79 eV an atom. The model keeps such atoms on top, for another dose to remove, so a real film may be less pure, or that solid. As the precursor lands, a ligand already lets go of much of its hold on the metal, so its binding includes that, and its first barriers aren't those of the whole molecule. Whether a search finds such a form is partly chance, and can make similar precursors' binding differ by over 2 eV. The precursor's carbon has no sink in the model's main runs, so any that stays shuts the face, and limits the growth by assumption. A lack of deposition by the precursor alone, or a window's upper end, is therefore no sign that it's stable. In the other limit, if its carbon can also become graphite with no barrier, which may be too easy, the precursor alone first goes on depositing at 125 °C in rev-vdW-DF2. Only bare C atoms and chains become graphite, so any other fragments can jam the face, and delay that by over 100 K.", "rev-vdW-DF2": 75.0, "r²SCAN+rVV10": 50.0, "optB88-vdW": 50.0, "RPBE": 0.0}, {"member": "O2", "note": "With shared crowding, 0 K. The precursor's own deposition leaves 0 K of rev-vdW-DF2's window if its carbon can also become graphite with no barrier. At 325 °C rev-vdW-DF2 favours solid C after Ru(Me-amd)2(CO)2, by 0.78 eV an atom; and RuO2 after O2, by 0.66 eV an atom. The model keeps such atoms on top, for another dose to remove, so a real film may be less pure, or that solid. As the precursor lands, a ligand already lets go of much of its hold on the metal, so its binding includes that, and its first barriers aren't those of the whole molecule. Whether a search finds such a form is partly chance, and can make similar precursors' binding differ by over 2 eV. The precursor's carbon has no sink in the model's main runs, so any that stays shuts the face, and limits the growth by assumption. A lack of deposition by the precursor alone, or a window's upper end, is therefore no sign that it's stable. In the other limit, if its carbon can also become graphite with no barrier, which may be too easy, the precursor alone first goes on depositing at 125 °C in rev-vdW-DF2. Only bare C atoms and chains become graphite, so any other fragments can jam the face, and delay that by over 100 K. RuO3 leaves as fast as its vapour pressure in the model allows at 625 to 650 °C in r²SCAN+rVV10. That rate is an upper bound, and the pressure can be several powers of ten off, so any etching, onset or end of growth there is unsure. Up to 400 °C the film is etched as RuO4 in only some functionals (350 to 400 °C in RPBE), so that may be their error. Near or below the simulated amounts of O*, DFT's layers rebuild the face or react, so their saturation is unsure, and a real face may go on reacting.", "rev-vdW-DF2": 200.0, "r²SCAN+rVV10": 150.0, "optB88-vdW": 200.0, "RPBE": 0.0}, {"member": "O2 and then H2", "note": "With shared crowding, 175 K. The precursor's own deposition leaves 0 K of rev-vdW-DF2's window if its carbon can also become graphite with no barrier. At 275 °C rev-vdW-DF2 favours solid C after Ru(Me-amd)2(CO)2, by 0.75 eV an atom; and RuO2 after O2, by 0.70 eV an atom. The model keeps such atoms on top, for another dose to remove, so a real film may be less pure, or that solid. As the precursor lands, a ligand already lets go of much of its hold on the metal, so its binding includes that, and its first barriers aren't those of the whole molecule. Whether a search finds such a form is partly chance, and can make similar precursors' binding differ by over 2 eV. The precursor's carbon has no sink in the model's main runs, so any that stays shuts the face, and limits the growth by assumption. A lack of deposition by the precursor alone, or a window's upper end, is therefore no sign that it's stable. In the other limit, if its carbon can also become graphite with no barrier, which may be too easy, the precursor alone first goes on depositing at 125 °C in rev-vdW-DF2. Only bare C atoms and chains become graphite, so any other fragments can jam the face, and delay that by over 100 K. RuO3 leaves as fast as its vapour pressure in the model allows at 625 to 650 °C in r²SCAN+rVV10. That rate is an upper bound, and the pressure can be several powers of ten off, so any etching, onset or end of growth there is unsure. Up to 400 °C the film is etched as RuO4 in only some functionals (350 to 400 °C in RPBE), so that may be their error. Near or below the simulated amounts of O*, DFT's layers rebuild the face or react, so their saturation is unsure, and a real face may go on reacting.", "rev-vdW-DF2": 275.0, "r²SCAN+rVV10": 275.0, "optB88-vdW": 325.0, "RPBE": 0.0}, {"member": "O3", "note": "With shared crowding, 0 K. The precursor's own deposition leaves 0 K of rev-vdW-DF2's window if its carbon can also become graphite with no barrier. At 325 °C rev-vdW-DF2 favours solid C after Ru(Me-amd)2(CO)2, by 0.78 eV an atom; and RuO2 after O3, by 0.69 eV an atom. The model keeps such atoms on top, for another dose to remove, so a real film may be less pure, or that solid. As the precursor lands, a ligand already lets go of much of its hold on the metal, so its binding includes that, and its first barriers aren't those of the whole molecule. Whether a search finds such a form is partly chance, and can make similar precursors' binding differ by over 2 eV. The precursor's carbon has no sink in the model's main runs, so any that stays shuts the face, and limits the growth by assumption. A lack of deposition by the precursor alone, or a window's upper end, is therefore no sign that it's stable. In the other limit, if its carbon can also become graphite with no barrier, which may be too easy, the precursor alone first goes on depositing at 125 °C in rev-vdW-DF2. Only bare C atoms and chains become graphite, so any other fragments can jam the face, and delay that by over 100 K. RuO3 leaves as fast as its vapour pressure in the model allows at 650 °C in r²SCAN+rVV10. That rate is an upper bound, and the pressure can be several powers of ten off, so any etching, onset or end of growth there is unsure. Up to 400 °C the film is etched as RuO4 in only some functionals (375 to 400 °C in RPBE), so that may be their error. Near or below the simulated amounts of O*, DFT's layers rebuild the face or react, so their saturation is unsure, and a real face may go on reacting.", "rev-vdW-DF2": 200.0, "r²SCAN+rVV10": 150.0, "optB88-vdW": 200.0, "RPBE": 0.0}, {"member": "O3 and then H2", "note": "With shared crowding, 175 K. The precursor's own deposition leaves 0 K of rev-vdW-DF2's window if its carbon can also become graphite with no barrier. At 275 °C rev-vdW-DF2 favours solid C after Ru(Me-amd)2(CO)2, by 0.75 eV an atom; and RuO2 after O3, by 0.73 eV an atom. The model keeps such atoms on top, for another dose to remove, so a real film may be less pure, or that solid. As the precursor lands, a ligand already lets go of much of its hold on the metal, so its binding includes that, and its first barriers aren't those of the whole molecule. Whether a search finds such a form is partly chance, and can make similar precursors' binding differ by over 2 eV. The precursor's carbon has no sink in the model's main runs, so any that stays shuts the face, and limits the growth by assumption. A lack of deposition by the precursor alone, or a window's upper end, is therefore no sign that it's stable. In the other limit, if its carbon can also become graphite with no barrier, which may be too easy, the precursor alone first goes on depositing at 125 °C in rev-vdW-DF2. Only bare C atoms and chains become graphite, so any other fragments can jam the face, and delay that by over 100 K. RuO3 leaves as fast as its vapour pressure in the model allows at 650 °C in r²SCAN+rVV10. That rate is an upper bound, and the pressure can be several powers of ten off, so any etching, onset or end of growth there is unsure. Up to 400 °C the film is etched as RuO4 in only some functionals (375 to 400 °C in RPBE), so that may be their error. Near or below the simulated amounts of O*, DFT's layers rebuild the face or react, so their saturation is unsure, and a real face may go on reacting.", "rev-vdW-DF2": 300.0, "r²SCAN+rVV10": 275.0, "optB88-vdW": 325.0, "RPBE": 0.0}, {"member": "Si2H6", "note": "As the precursor lands, a ligand already lets go of much of its hold on the metal, so its binding includes that, and its first barriers aren't those of the whole molecule. Whether a search finds such a form is partly chance, and can make similar precursors' binding differ by over 2 eV. The precursor's carbon has no sink in the model's main runs, so any that stays shuts the face, and limits the growth by assumption. A lack of deposition by the precursor alone, or a window's upper end, is therefore no sign that it's stable. In the other limit, if its carbon can also become graphite with no barrier, which may be too easy, the precursor alone first goes on depositing at 125 °C in rev-vdW-DF2. Only bare C atoms and chains become graphite, so any other fragments can jam the face, and delay that by over 100 K.", "rev-vdW-DF2": 0.0, "r²SCAN+rVV10": 0.0, "optB88-vdW": 0.0, "RPBE": 0.0}, {"member": "SiH4", "note": "As the precursor lands, a ligand already lets go of much of its hold on the metal, so its binding includes that, and its first barriers aren't those of the whole molecule. Whether a search finds such a form is partly chance, and can make similar precursors' binding differ by over 2 eV. The precursor's carbon has no sink in the model's main runs, so any that stays shuts the face, and limits the growth by assumption. A lack of deposition by the precursor alone, or a window's upper end, is therefore no sign that it's stable. In the other limit, if its carbon can also become graphite with no barrier, which may be too easy, the precursor alone first goes on depositing at 125 °C in rev-vdW-DF2. Only bare C atoms and chains become graphite, so any other fragments can jam the face, and delay that by over 100 K.", "rev-vdW-DF2": 0.0, "r²SCAN+rVV10": 0.0, "optB88-vdW": 0.0, "RPBE": 0.0}], "agreement": {"margin": 25.0, "all methods but RPBE": {"on_each_member's_sign": {"agree": 8, "disagree": 0, "too_close_to_tell": 6}, "on_each_pair's_order": {"agree": 70, "disagree": 0, "too_close_to_tell": 21}}, "all methods": {"on_each_member's_sign": {"agree": 0, "disagree": 0, "too_close_to_tell": 14}, "on_each_pair's_order": {"agree": 0, "disagree": 0, "too_close_to_tell": 91}}, "r²SCAN+rVV10 against rev-vdW-DF2": {"on_each_member's_sign": {"agree": 8, "disagree": 0, "too_close_to_tell": 6}, "on_each_pair's_order": {"agree": 70, "disagree": 0, "too_close_to_tell": 21}, "mean_difference": -17.9, "mean_absolute_difference_as_percent_of_the_mean_size": 16.9, "mean_absolute_difference_in_changes_between_members_as_percent_of_their_mean_size": 17.8}, "optB88-vdW against rev-vdW-DF2": {"on_each_member's_sign": {"agree": 8, "disagree": 0, "too_close_to_tell": 6}, "on_each_pair's_order": {"agree": 70, "disagree": 0, "too_close_to_tell": 21}, "mean_difference": 7.14, "mean_absolute_difference_as_percent_of_the_mean_size": 10.2, "mean_absolute_difference_in_changes_between_members_as_percent_of_their_mean_size": 14.3}, "RPBE against rev-vdW-DF2": {"on_each_member's_sign": {"agree": 0, "disagree": 0, "too_close_to_tell": 14}, "on_each_pair's_order": {"agree": 0, "disagree": 0, "too_close_to_tell": 91}, "mean_difference": -105.0, "mean_absolute_difference_as_percent_of_the_mean_size": 100.0, "mean_absolute_difference_in_changes_between_members_as_percent_of_their_mean_size": 100.0}}}]}